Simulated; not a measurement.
{"material": "amorphous Si₇₈Al₈La₈Ti₆ oxide", "family": "silicate, aluminate and oxynitride glasses", "design": {"Al": 8, "Mg": 0, "Sr": 0, "La": 8, "Y": 0, "Sc": 0, "Ta": 0, "Ti": 6, "nitrogen": 0}, "nominal_atomic_percent": {"Si": 26.71, "Al": 2.74, "La": 2.74, "Ti": 2.06, "O": 65.75}, "method": "One small cell of this glass, which a learned potential quenched from the melt. r²SCAN in the DFT code relaxed the atoms without spin, in a cell whose volume the potential had set, and HSE06 was run on the result. A gap lies between a cell's highest filled and lowest empty levels at Γ, so tail and defect states count. The formation energy is from the elements' crystals and O₂ and N₂ molecules, with no correction. The quench is many orders of magnitude faster than any real melt's, and the glass has no hydrogen or pores, so a deposited film may be denser or lighter. This composition may crystallise or unmix when it is really melted.", "check_against_measurements": "None of these values has been checked against measurements.", "atoms_in_the_cell": {"Al": 3, "La": 3, "O": 53, "Si": 21, "Ti": 1}, "shows_crystalline_order": false, "formation_energy_ev_per_atom": -3.014, "r2scan_gap_ev": 3.599, "hse06_gap_ev": 4.974, "relaxation": {"converged": true, "steps": 8, "energy_change_ev": -0.121, "largest_force_left_ev_per_angstrom": 0.038}, "structure_from_the_learned_potential": {"cubic_cell_side_angstrom": 10.714, "positions_angstrom": {"Al": [[8.449, 1.877, 5.839], [4.539, 0.713, 4.559], [10.292, 6.696, 9.287]], "La": [[3.708, 2.294, 8.818], [2.162, 2.561, 5.485], [7.697, 9.575, 3.827]], "O": [[5.296, 10.079, 0.82], [5.395, 4.23, 2.476], [2.39, 5.822, 1.091], [9.552, 7.885, 5.207], [8.926, 3.64, 0.289], [5.698, 10.336, 3.925], [8.125, 5.961, 6.436], [1.714, 1.675, 7.713], [6.097, 1.829, 10.674], [2.733, 5.536, 5.377], [8.089, 8.301, 1.553], [0.711, 7.94, 1.267], [7.531, 3.273, 8.942], [4.728, 1.609, 2.042], [7.38, 5.864, 1.745], [7.591, 3.385, 5.87], [9.969, 8.815, 2.914], [2.955, 9.228, 6.599], [0.768, 10.69, 6.067], [7.757, 3.353, 2.751], [0.741, 3.814, 0.984], [0.617, 6.471, 3.785], [7.454, 5.744, 10.028], [8.637, 1.251, 4.173], [1.374, 8.749, 4.515], [5.849, 9.282, 7.002], [0.762, 3.964, 4.634], [9.811, 1.955, 2.009], [10.544, 10.607, 8.554], [9.759, 5.032, 8.986], [4.787, 0.89, 6.307], [9.697, 7.559, 7.892], [4.313, 2.499, 4.295], [8.327, 0.75, 9.736], [9.933, 9.892, 0.383], [6.108, 1.04, 8.376], [6.025, 7.646, 0.152], [5.511, 5.117, 6.11], [3.099, 3.585, 10.453], [3.323, 8.138, 0.583], [3.998, 6.661, 7.436], [9.309, 7.266, 10.71], [9.915, 1.859, 6.782], [2.899, 3.549, 2.361], [1.274, 6.986, 9.678], [7.103, 5.403, 4.183], [3.473, 3.9, 7.202], [4.42, 9.098, 9.245], [10.692, 1.669, 10.365], [7.506, 0.435, 6.252], [0.186, 5.931, 6.279], [2.825, 0.259, 4.55], [7.341, 0.802, 2.006]], "Si": [[7.143, 1.772, 9.413], [1.927, 7.244, 0.434], [8.389, 1.896, 2.734], [10.249, 2.822, 0.71], [9.523, 6.806, 6.502], [5.876, 0.811, 1.23], [4.361, 3.037, 2.76], [9.808, 8.454, 1.188], [7.093, 4.897, 5.725], [6.095, 0.186, 6.956], [0.323, 0.873, 7.364], [4.782, 8.684, 0.08], [6.924, 4.73, 2.747], [0.05, 7.97, 4.057], [3.943, 5.306, 6.522], [2.302, 4.226, 0.981], [1.094, 5.48, 5.001], [2.017, 9.876, 5.442], [7.531, 6.962, 0.527], [9.881, 0.307, 9.972], [8.421, 4.489, 9.689]], "Ti": [[4.293, 8.456, 7.568]]}}, "structure_relaxed_by_dft": {"cubic_cell_side_angstrom": 10.714, "positions_angstrom": {"Al": [[8.436, 1.874, 5.843], [4.542, 0.715, 4.598], [10.322, 6.672, 9.276]], "La": [[3.68, 2.29, 8.835], [2.188, 2.647, 5.462], [7.668, 9.547, 3.841]], "O": [[5.287, 10.091, 0.796], [5.356, 4.278, 2.47], [2.405, 5.796, 1.095], [9.562, 7.87, 5.204], [8.909, 3.603, 0.266], [5.679, 10.328, 3.949], [8.143, 5.936, 6.429], [1.705, 1.712, 7.698], [6.143, 1.838, 10.672], [2.735, 5.429, 5.376], [8.094, 8.298, 1.553], [0.725, 7.916, 1.264], [7.55, 3.264, 8.905], [4.731, 1.642, 1.989], [7.386, 5.862, 1.723], [7.563, 3.374, 5.848], [9.981, 8.802, 2.91], [2.904, 9.305, 6.661], [0.718, 0.028, 6.055], [7.689, 3.333, 2.742], [0.7, 3.838, 1.023], [0.658, 6.497, 3.781], [7.456, 5.731, 10.002], [8.611, 1.241, 4.172], [1.374, 8.774, 4.556], [5.785, 9.305, 6.972], [0.734, 3.968, 4.582], [9.787, 1.949, 2.015], [10.583, 10.619, 8.568], [9.776, 5.015, 8.991], [4.79, 0.939, 6.334], [9.715, 7.541, 7.884], [4.346, 2.49, 4.278], [8.376, 0.768, 9.733], [9.949, 9.866, 0.369], [6.134, 1.021, 8.389], [6.055, 7.662, 0.133], [5.521, 5.114, 6.089], [3.05, 3.502, 10.51], [3.349, 8.105, 0.596], [4.004, 6.706, 7.366], [9.315, 7.236, 0.001], [9.88, 1.886, 6.826], [2.873, 3.53, 2.408], [1.301, 6.96, 9.684], [7.113, 5.419, 4.164], [3.533, 3.917, 7.245], [4.39, 9.095, 9.255], [0.022, 1.663, 10.398], [7.506, 0.413, 6.254], [0.196, 5.916, 6.257], [2.823, 0.293, 4.6], [7.33, 0.774, 2.008]], "Si": [[7.175, 1.769, 9.407], [1.938, 7.218, 0.438], [8.356, 1.893, 2.728], [10.24, 2.814, 0.719], [9.539, 6.788, 6.501], [5.878, 0.82, 1.211], [4.369, 3.041, 2.75], [9.816, 8.431, 1.193], [7.102, 4.9, 5.701], [6.088, 0.205, 6.957], [0.314, 0.908, 7.374], [4.793, 8.669, 0.077], [6.898, 4.745, 2.725], [0.065, 7.983, 4.061], [3.967, 5.311, 6.526], [2.274, 4.199, 1.022], [1.089, 5.473, 4.974], [1.987, 9.925, 5.474], [7.561, 6.956, 0.499], [9.919, 0.309, 9.988], [8.428, 4.48, 9.671]], "Ti": [[4.247, 8.496, 7.568]]}}, "run_times": ["a learned potential's quench at 7 K/ps in LAMMPS, 4 melts to a run, 4 runs (400 atoms): 2,327 to 3,597 s each on 4 vCPUs (AMD EPYC).", "a learned potential's quench of 6 small cells in LAMMPS (79 atoms): 235 s on 4 vCPUs (AMD EPYC).", "r²SCAN relaxation, 6 runs (79 to 81 atoms): 39 to 196 s each on 16 vCPUs (AMD EPYC, Intel Xeon).", "r²SCAN single point, 6 runs (79 to 81 atoms): 7 to 14 s each on 16 vCPUs (AMD EPYC, Intel Xeon).", "HSE06 single point, 6 runs (79 to 81 atoms): 17 to 34 s each on 16 vCPUs (Intel Xeon)."]}